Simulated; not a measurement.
{"formula": "Ba2Ag5BiS6", "space_group": "C2/m", "property": "elastic stiffness", "method": {"name": "r²SCAN, from the stresses under strains of about 1% with the atoms relaxed, at 0 K", "program": "dft", "known_error": "In our tests of r²SCAN on semiconductors and insulators without moments, the bulk modulus was typically 6% from the measured one (167 crystals), and the shear modulus 4%, mostly too high (57)."}, "notes": ["The constants are the independent ones, in Voigt's notation, with x along a and y in the plane of a and b.", "The first three moduli are a polycrystal's, as Hill's means of Reuss's and Voigt's bounds, and they give the sound speeds and the Debye temperature. The hydrostatic bulk modulus is a single crystal's, in the limit of zero pressure. The minimum conductivity is Cahill's estimate of what vibrations alone would carry in the same solid fully disordered, at high temperature, and isn't the crystal's.", "An elastically stable crystal can still have unstable vibrations.", "The values leave out spin–orbit coupling.", "The remaining notes are on the crystal's structure and ground state.", "r²SCAN puts Cu's and Ag's filled d levels too high, so such a compound's gap is typically 0.6 to 1.1 eV too narrow, and can close.", "With spin–orbit coupling a gap in r²SCAN is usually too narrow, so it needn't be nearer the real one than the gap without."], "structure": {"cell": {"a": 13.857, "b": 4.235, "c": 11.358, "beta": 95.27}, "sites": [["Ag", "2a", 0, 0, 0], ["Ag", "4i", 0.018, 0, 0.2483], ["Ag", "4i", 0.3549, 0, 0.0381], ["Ba", "4i", 0.2535, 0, 0.7053], ["Bi", "2d", 0, 0.5, 0.5], ["S", "4i", 0.1305, 0, 0.4508], ["S", "4i", 0.1597, 0, 0.1002], ["S", "4i", 0.4131, 0, 0.2628]], "relaxed_in": "r²SCAN", "starting_structure": "a guess, made by putting other elements into another crystal's structure, and relaxing or resizing it with learned potentials"}, "values": {"bulk_modulus_GPa": 56.0, "shear_modulus_GPa": 21.0, "young_modulus_GPa": 56.0, "poisson_ratio": 0.33, "elastically_stable": true, "elastic_constants_GPa": {"C11": 74.5, "C12": 42.0, "C13": 42.9, "C22": 92.6, "C23": 37.5, "C33": 103, "C44": 13.1, "C55": 21.9, "C66": 27.8, "C15": 6.4, "C25": -2.1, "C35": 13.9, "C46": 1.5}, "density_g_per_cm3": 6.08, "hydrostatic_bulk_modulus_GPa": 54.8, "bulk_modulus_bounds_GPa": [54.8, 57.2], "shear_modulus_bounds_GPa": [19.6, 22.4], "universal_anisotropy_index": 0.76, "bulk_over_shear_modulus": 2.67, "young_moduli_along_x_y_z_GPa": [47.3, 63.9, 69.5], "linear_compressibilities_along_x_y_z_per_TPa": [8.08, 4.88, 5.28], "longitudinal_sound_speed_km_per_s": 3.72, "transverse_sound_speed_km_per_s": 1.86, "mean_sound_speed_km_per_s": 2.08, "debye_temperature_K": 216, "minimum_lattice_thermal_conductivity_W_per_m_K": 0.5}, "ground_state": {"method": "r²SCAN", "program": "dft", "energy_above_hull_meV_per_atom": 0, "magnetic_order": "none"}, "run_times": {"this_property": ["r²SCAN relaxation in a fixed cell for the elastic constants, 9 runs (14 atoms, 60 k-points): from 13 s (4 steps) to 28 s (5 steps) on 16 vCPUs (AMD EPYC), summing to 2.8 min."]}}